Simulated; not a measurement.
{"formula": "Na2Tc3O7", "space_group": "P-1", "property": "altermagnetism and spin splitting", "method": {"name": "r²SCAN", "program": "dft", "known_error": "Its classing of a given order agreed with a second analysis for all 137 antiferromagnets in our tests, so it is as sure as the calculated order and structure."}, "notes": ["The remaining notes are on the crystal's structure and ground state.", "r²SCAN can choose the wrong magnetic order, or give one to a crystal that really has none."], "caution": "The crystal's structure or ground state is in some doubt; see the notes after the results.", "values": {"is_altermagnet": false, "largest_spin_moment_within_a_sphere_μB": 1.27}, "structure": {"cell": {"a": 6.745, "b": 7.342, "c": 7.663, "alpha": 104.87, "beta": 108.98, "gamma": 113.38}, "sites": [["Na", "2i", 0.1681, 0.177, 0.4161], ["Na", "2i", 0.2772, 0.3184, 0.0231], ["Tc", "2i", 0.1118, 0.6082, 0.4057], ["Tc", "2i", 0.268, 0.7603, 0.8689], ["Tc", "2i", 0.4135, 0.9102, 0.26], ["O", "2i", 0.0785, 0.3537, 0.2077], ["O", "2i", 0.0879, 0.7702, 0.2423], ["O", "2i", 0.2199, 0.886, 0.6555], ["O", "2i", 0.2338, 0.5127, 0.641], ["O", "2i", 0.3615, 0.0547, 0.0726], ["O", "2i", 0.3918, 0.6604, 0.0681], ["O", "2i", 0.4762, 0.8084, 0.4849]], "relaxed_in": "r²SCAN", "starting_structure": "a guess, made by putting other elements into another crystal's structure, and relaxing or resizing it with learned potentials"}, "ground_state": {"method": "r²SCAN", "program": "dft", "energy_above_hull_meV_per_atom": 17, "magnetic_order": "antiferromagnetic"}, "notes_on_the_results": {"notes": ["In the calculated order, spins are opposed in all of the Tc1–Tc2 pairs at 2.53 Å and in all of the Tc2–Tc3 pairs at 2.59 Å. An element's sites are numbered as they come in the structure. The real crystal's pattern can be another.", "It isn't an altermagnet, since an inversion takes one spin's atoms to the other's, which makes the two spins' bands the same at every k-point. None of the orders that were searched is one.", "The remaining notes are on the crystal's structure and ground state.", "Without a U, the gap in r²SCAN of a compound with moments on an open d shell can be several times too narrow."]}}